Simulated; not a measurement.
{"material": "Cmcm ZrSi₂(001) on P-4m2 CdZnTe₂(100) [zincblende (110)]", "family": "metals on semiconductors and insulators", "design": {"substrate": "CdZnTe2", "film": "ZrSi2", "fit": 1}, "method": "One abrupt interface between two stoichiometric slabs in vacuum, at 0 K, with the film strained to the substrate. Indices are on the axes of each space group's standard setting. Each crystal was relaxed beforehand in r²SCAN+rVV10 in VASP. The learned potential PET-MAD ranked its faces and endings, and with D3 chose the arrangement, and but for magnetic metals and some other magnets set the film's thinning and inner displacements and each slab's far face, which DFT holds as they are. r²SCAN+rVV10 in our DFT code (PAW, 480 eV, dipole correction) relaxed up to 6 Å on each side of the interface, and the same atoms of each slab alone, for up to three pairs of endings. The values are those of the pair with the highest work of separation less the cost of its two cuts, which is the potential's less what the bare slabs gain in DFT. Band edges are those of the unstrained bulk crystals in HSE06, plus any spin–orbit shift from r²SCAN in VASP, lined up by the atoms' potentials in each slab's middle, and followed to the interface along any field there.", "check_against_measurements": {"summary": "The barriers were compared with published measurements on 249 pairs, whatever face was measured and with a pair's two barriers related by its measured gap, and were 0.45 eV off for electrons and 0.53 for holes (root mean square), with the largest misses on wide gaps. Their differences between two substrates under one metal beat predicting none, though for electrons only narrowly without the gaps of over 5 eV, but those between two metals on one substrate didn't: they were 0.44 eV off against 0.38, though 70% of those measured at 0.2 eV or more had the right sign. The works were compared with those of 62 pairs, mostly from liquid drops on ceramics or glass and then raised by 28% (the median by which the solid metals' calculated surface energies exceed their liquids' measured surface tensions), and were 0.76 J/m² too high on average, most of all on nitrides, SiC and diamond, and their differences were worse than predicting none (1.04 against 0.54 J/m²). The dipole is unchecked. Where two metals' barriers were calculated to differ by 0.65 eV or more, the measured difference was typically a third of that, so a ranking of metals is the calculation's, and may not hold in real contacts. The 25 electron barriers that were calculated at 0.6 eV or less, with 1.5 eV or more for holes, were 0.5 eV too low on average. About a fifth of the library was added after this comparison: most of its magnets, ordered alloys and semimetals, every crystal of over 24 atoms, and those with Pr, Nd or a noble gas. Eleven electron barriers with those metals, seven of them Cr's, were then 0.77 eV off, or 0.43 without Cr on BN, which was 2.2 eV too low. Three more were stopped unfinished.", "properties": {"electron barrier": {"bar": "missed, with an error in a change of substrate of 0.63 eV, against a bar of 0.40 and 1.31 for predicting no change", "least_change_taken_as_resolved": "0.65 eV"}, "hole barrier": {"bar": "missed, with an error in a change of substrate of 0.80 eV, against a bar of 0.40 and 1.71 for predicting no change", "least_change_taken_as_resolved": "0.8 eV"}}, "failed": {"a barrier's change between two metals on one substrate": "an error of 0.44 eV, against a bar of 0.40 and 0.38 for predicting no change", "work of separation": "an error in a change of 1.04 J/m², against a bar of 0.45 and 0.54 for predicting no change"}}, "known_limit": "Against measurements of liquid metals on crystals with a gap, this method's works of separation did worse than predicting no change. They are those of ideal, clean faces, and can be many times the measured ones, above all on diamond, SiC and nitrides.", "warnings": ["Under this face, CdZnTe₂'s ordered cell has planes with unlike shares of Cd and Zn, where a random alloy's are alike. So its bare levels and the values belong to this ordering and ending, and needn't be the alloy's.", "CdZnTe₂ is a small ordered cell, which stands for a crystal whose mixed atoms are usually disordered. Its gap and band edges may differ from a random one's by a few tenths of an eV.", "Nothing tests how far the two crystals would react in time, or whether this interface could be grown. Other faces, endings or oxygen contents can give very different values."], "caution": "Some of these results are doubtful; see the notes after them.", "substrate": {"formula": "CdZnTe2", "space_group": "P-4m2", "lattice_lengths_A": [4.431, 4.431, 6.381], "face": "(100)", "cells_in_the_ending": 1, "outer_planes_before_relaxing": "CdTe, ZnTe at 2.2 Å", "on_the_relaxed_bare_face": "each element's outermost atom lies at a depth of 0.0 Å for Te, 0.7 Å for Cd and 2.3 Å for Zn", "hse06_gap_eV": 1.53, "r2scan_rvv10_gap_without_spin_orbit_coupling_eV": 1.36, "spin_orbit_coupling_included": true, "bare_ionisation_energy_eV": 5.32, "bare_electron_affinity_eV": 3.79}, "film": {"formula": "ZrSi2", "space_group": "Cmcm", "lattice_lengths_A": [3.682, 14.811, 3.664], "face": "(001)", "cells_in_the_ending": 1, "outer_planes_before_relaxing": "ZrSi₂, ZrSi₂ at 1.8 Å", "on_the_relaxed_bare_face": "each element's outermost atom lies at a depth of 0.0 Å for Si and 0.2 Å for Zr", "note": "The lattice lengths are the unstrained crystal's, and the bare levels the strained film's.", "bare_work_function_eV": 4.46}, "fit": "5 cells of ZrSi₂(001) on 5 of CdZnTe₂(100), with [1-10] along [011], in 141.3 Å² and 205 atoms; the film is strained by +2.8% and +0.9% in the plane and −1.0% along its normal", "values": {"electron_barrier_eV": 0.53, "hole_barrier_eV": 1.0, "work_of_separation_J_per_m2": 0.77, "shortest_distance_across_A": 2.53, "interface_dipole_eV": 0.14}, "standard_errors": {"work_of_separation_J_per_m2": 0.03, "electron_barrier_eV": 0.02, "hole_barrier_eV": 0.02, "interface_dipole_eV": 0.03, "shortest_distance_across_A": 0.04}, "definitions": {"electron_barrier_eV": "The substrate's conduction edge less the Fermi level.", "hole_barrier_eV": "The Fermi level less the substrate's valence edge.", "work_of_separation_J_per_m2": "The energy to part the interface into two relaxed slabs, with the film still strained.", "shortest_distance_across_A": "The shortest distance between an atom of the substrate and one of the film.", "interface_dipole_eV": "How far joining raises the film's levels against the substrate's, from where a common vacuum level puts them.", "standard_errors": "Rough allowances for tied endings, a field in a slab, charge in r²SCAN's bands or a semimetal's gap on the k-mesh. They aren't statistical, and leave out the method's own error."}, "search": ["the learned potential PET-MAD, with D3's dispersion, relaxed 32 placings of 2 pairs of endings, and has a work of separation of 0.95 J/m² for this one", "CdZnTe₂ ends, before relaxing and in one cell of its face, in CdTe, ZnTe at 2.2 Å", "ZrSi₂ ends, before relaxing and in one cell of its face, in ZrSi₂, ZrSi₂ at 1.8 Å", "CdZnTe₂'s indices are on its ordered cell's axes, and its (100) is the (110) face of its parent zincblende"], "other_endings": ["in the same DFT with CdZnTe₂ ending in ZnTe, CdTe at 2.2 Å, which ranks 0.06 J/m² behind: electron barrier 0.49 eV, hole barrier 1.04 eV, dipole +0.08 eV and work of separation 0.70 J/m², with a bare ionisation energy of 5.42 eV for CdZnTe₂ and Si–Zn nearest across (its joined cell's furthest atom, of Zn, moved 2.28 Å; less sure, for a rearranged joined cell and the start of a reaction or of mixing)", "another pair of endings ties with the first, in this ranking or in the potential's alone, so its values could have come first"], "bonding": "shortest distance across 2.53 Å (Si–Te, the film's atom first); contacts within 1.17 times their covalent radii and 0.7 Å of both atoms' shortest: Si–Te 1.4 per nm² at 2.53–2.60 Å, Si–Cd 7.8 per nm² at 2.63–2.96 Å, Zr–Te 5.0 per nm² at 2.98–3.40 Å, Zr–Cd 2.8 per nm² at 3.13–3.43 Å", "structure": {"cell_A": [[4.431, 6.381, 0.0], [-13.292, 12.761, 0.0], [0.0, 0.0, 48.0]], "symbols": "Zn Te Cd Te Zn Te Cd Te Zn Te Cd Te Zn Te Cd Te Zn Te Cd Te Zn Te Cd Te Zn Te Cd Te Zn Te Cd Te Zn Te Cd Te Zn Te Cd Te Zn Te Cd Te Zn Te Cd Te Zn Te Cd Te Zn Te Cd Te Zn Te Cd Te Zn Te Cd Te Zn Te Cd Te Zn Te Cd Te Zn Te Cd Te Zn Te Cd Te Zn Te Cd Te Zn Te Cd Te Zn Te Cd Te Zn Te Cd Te Zn Te Cd Te Zr Si Si Zr Si Si Zr Si Si Zr Si Si Zr Si Si Zr Si Si Zr Si Si Zr Si Si Zr Si Si Zr Si Si Zr Si Si Zr Si Si Zr Si Si Zr Si Si Zr Si Si Zr Si Si Zr Si Si Zr Si Si Zr Si Si Zr Si Si Zr Si Si Zr Si Si Zr Si Si Zr Si Si Zr Si Si Zr Si Si Zr Si Si Zr Si Si Zr Si Si Zr Si Si Zr Si Si Zr Si Si Zr Si Si Zr Si Si Zr Si Si", "substrate_atoms": 100, "positions_from_the_learned_potential_A": [[-6.65, 15.54, 8.05], [-8.86, 14.41, 7.26], [-8.86, 12.85, 9.61], [-11.08, 11.1, 9.78], [-6.65, 15.95, 11.93], [-8.86, 14.49, 11.93], [-8.86, 12.76, 14.15], [-11.08, 11.03, 14.15], [-6.65, 15.95, 16.36], [-8.86, 14.49, 16.36], [-8.86, 12.76, 18.58], [-11.08, 11.03, 18.58], [-6.65, 15.95, 20.79], [-8.86, 14.49, 20.79], [-8.67, 12.83, 23.04], [-10.99, 11.22, 22.88], [-6.59, 15.81, 24.67], [-8.74, 14.56, 25.3], [-7.6, 15.2, 27.98], [-10.71, 12.43, 27.57], [-2.22, 9.16, 8.05], [-4.43, 8.03, 7.26], [-4.43, 6.47, 9.61], [-2.22, 11.1, 9.78], [-2.22, 9.57, 11.93], [-4.43, 8.11, 11.93], [-4.43, 6.38, 14.15], [-2.22, 11.03, 14.15], [-2.22, 9.57, 16.36], [-4.43, 8.11, 16.36], [-4.43, 6.38, 18.58], [-2.22, 11.03, 18.58], [-2.22, 9.57, 20.79], [-4.43, 8.11, 20.79], [-4.54, 6.43, 23.06], [-2.23, 10.94, 23.06], [-2.35, 9.38, 25.24], [-4.58, 7.96, 25.47], [-4.67, 6.45, 27.93], [-2.62, 11.07, 27.23], [-6.65, 9.16, 8.05], [-4.43, 14.41, 7.26], [-4.43, 12.85, 9.61], [-6.65, 11.1, 9.78], [-6.65, 9.57, 11.93], [-4.43, 14.49, 11.93], [-4.43, 12.76, 14.15], [-6.65, 11.03, 14.15], [-6.65, 9.57, 16.36], [-4.43, 14.49, 16.36], [-4.43, 12.76, 18.58], [-6.65, 11.03, 18.58], [-6.65, 9.57, 20.79], [-4.43, 14.49, 20.79], [-4.33, 12.78, 23.04], [-6.56, 11.03, 23.05], [-6.64, 9.62, 25.27], [-4.43, 14.56, 25.33], [-3.99, 14.03, 28.09], [-6.8, 11.32, 27.48], [-11.08, 15.54, 8.05], [-0.0, 1.64, 7.26], [0.0, 0.09, 9.61], [2.21, 4.72, 9.78], [2.22, 3.19, 11.93], [0.0, 1.73, 11.93], [0.0, 0.0, 14.15], [2.22, 4.65, 14.15], [2.22, 3.19, 16.36], [0.0, 1.73, 16.36], [0.0, 0.0, 18.58], [2.22, 4.65, 18.58], [2.22, 3.19, 20.79], [0.0, 1.73, 20.79], [4.36, 6.32, 22.92], [2.15, 4.68, 22.94], [-11.04, 15.93, 25.06], [-0.06, 1.78, 25.01], [3.91, 6.81, 27.33], [2.32, 4.35, 27.36], [-2.22, 2.78, 8.05], [-0.0, 8.03, 7.26], [0.0, 6.47, 9.61], [-2.22, 4.72, 9.78], [-2.22, 3.19, 11.93], [0.0, 8.11, 11.93], [0.0, 6.38, 14.15], [-2.22, 4.65, 14.15], [-2.22, 3.19, 16.36], [0.0, 8.11, 16.36], [0.0, 6.38, 18.58], [-2.22, 4.65, 18.58], [-2.22, 3.19, 20.79], [0.0, 8.11, 20.79], [-0.09, 6.4, 23.01], [-2.32, 4.7, 22.96], [-2.37, 3.13, 25.05], [-0.09, 7.98, 25.31], [0.1, 6.08, 27.48], [-2.21, 4.42, 27.37], [-4.93, 11.4, 40.47], [-7.42, 10.13, 40.74], [-2.43, 12.71, 40.4], [-6.05, 8.49, 38.85], [-3.45, 10.0, 38.74], [-4.16, 13.47, 38.79], [-4.93, 11.44, 36.93], [-7.56, 9.82, 36.96], [-2.4, 12.83, 36.91], [-6.06, 8.46, 35.14], [-3.44, 10.04, 35.14], [-4.16, 13.46, 35.14], [-4.93, 11.42, 33.33], [-7.55, 9.87, 33.3], [-2.41, 12.81, 33.37], [-6.02, 8.51, 31.53], [-3.46, 9.96, 31.48], [-4.16, 13.46, 31.55], [-4.8, 11.42, 29.64], [-7.47, 9.88, 29.54], [-2.4, 12.83, 29.96], [-8.48, 12.68, 40.47], [-10.97, 11.4, 40.74], [-5.98, 13.99, 40.4], [-9.59, 9.76, 38.85], [-6.99, 11.28, 38.74], [-7.7, 14.74, 38.79], [-8.47, 12.72, 36.93], [-11.11, 11.1, 36.96], [-5.94, 14.1, 36.91], [-9.61, 9.74, 35.14], [-6.99, 11.31, 35.14], [-7.7, 14.74, 35.14], [-8.47, 12.69, 33.33], [-11.09, 11.11, 33.32], [-5.95, 14.08, 33.35], [-9.59, 9.73, 31.49], [-6.96, 11.31, 31.43], [-7.73, 14.71, 31.53], [-8.52, 12.68, 29.69], [-11.17, 11.02, 29.63], [-6.01, 14.0, 29.86], [-12.02, 13.96, 40.47], [3.21, 6.3, 40.74], [-9.52, 15.26, 40.4], [-8.71, 17.42, 38.85], [-10.54, 12.56, 38.74], [2.05, 3.26, 38.79], [-12.02, 13.99, 36.93], [3.07, 5.99, 36.96], [-9.49, 15.38, 36.91], [-8.72, 17.39, 35.14], [-10.53, 12.59, 35.14], [2.05, 3.25, 35.14], [-12.01, 13.98, 33.35], [3.06, 6.05, 33.31], [-9.48, 15.36, 33.37], [-8.74, 17.42, 31.53], [-10.54, 12.54, 31.48], [2.04, 3.27, 31.5], [-12.01, 13.95, 29.8], [3.17, 6.25, 29.73], [-9.5, 15.31, 29.89], [-2.28, 2.47, 40.47], [-0.33, 7.57, 40.74], [0.22, 3.78, 40.4], [1.04, 5.94, 38.85], [-0.79, 1.07, 38.74], [-1.5, 4.53, 38.79], [-2.27, 2.51, 36.93], [-0.47, 7.27, 36.96], [0.26, 3.89, 36.91], [1.03, 5.91, 35.14], [-0.78, 1.1, 35.14], [-1.5, 4.53, 35.14], [-2.28, 2.52, 33.36], [-0.47, 7.3, 33.32], [0.26, 3.89, 33.35], [1.02, 5.94, 31.46], [-0.75, 1.23, 31.56], [-1.48, 4.54, 31.5], [-2.26, 2.53, 29.72], [-0.4, 7.63, 29.54], [0.27, 3.8, 29.87], [-1.39, 10.13, 40.47], [-3.88, 8.85, 40.74], [-3.32, 5.06, 40.4], [-2.5, 7.21, 38.85], [0.09, 8.73, 38.74], [-5.04, 5.81, 38.79], [-1.38, 10.16, 36.93], [-4.02, 8.54, 36.96], [-3.28, 5.17, 36.91], [-2.52, 7.18, 35.14], [0.1, 8.76, 35.14], [-5.04, 5.81, 35.14], [-1.4, 10.15, 33.34], [-4.0, 8.56, 33.34], [-3.28, 5.17, 33.35], [-2.5, 7.23, 31.48], [0.12, 8.75, 31.51], [-5.06, 5.84, 31.63], [-1.4, 10.24, 29.77], [-3.95, 8.71, 29.53], [-3.38, 5.11, 29.95]], "relaxed_positions_A": [[-6.65, 15.54, 8.05], [-8.86, 14.41, 7.26], [-8.86, 12.85, 9.61], [-11.08, 11.1, 9.78], [-6.65, 15.95, 11.93], [-8.86, 14.49, 11.93], [-8.86, 12.76, 14.15], [-11.08, 11.03, 14.15], [-6.65, 15.95, 16.36], [-8.86, 14.49, 16.36], [-8.86, 12.76, 18.58], [-11.08, 11.03, 18.58], [-6.65, 15.95, 20.79], [-8.86, 14.49, 20.79], [-8.67, 12.81, 23.04], [-11.01, 11.23, 22.86], [-6.6, 15.8, 24.63], [-8.73, 14.53, 25.28], [-7.66, 15.21, 28.0], [-10.75, 12.38, 27.59], [-2.22, 9.16, 8.05], [-4.43, 8.03, 7.26], [-4.43, 6.47, 9.61], [-2.22, 11.1, 9.78], [-2.22, 9.57, 11.93], [-4.43, 8.11, 11.93], [-4.43, 6.38, 14.15], [-2.22, 11.03, 14.15], [-2.22, 9.57, 16.36], [-4.43, 8.11, 16.36], [-4.43, 6.38, 18.58], [-2.22, 11.03, 18.58], [-2.22, 9.57, 20.79], [-4.43, 8.11, 20.79], [-4.55, 6.44, 23.08], [-2.21, 10.93, 23.04], [-2.29, 9.4, 25.27], [-4.53, 7.97, 25.45], [-4.68, 6.51, 27.96], [-2.58, 11.16, 27.16], [-6.65, 9.16, 8.05], [-4.43, 14.41, 7.26], [-4.43, 12.85, 9.61], [-6.65, 11.1, 9.78], [-6.65, 9.57, 11.93], [-4.43, 14.49, 11.93], [-4.43, 12.76, 14.15], [-6.65, 11.03, 14.15], [-6.65, 9.57, 16.36], [-4.43, 14.49, 16.36], [-4.43, 12.76, 18.58], [-6.65, 11.03, 18.58], [-6.65, 9.57, 20.79], [-4.43, 14.49, 20.79], [-4.32, 12.76, 23.05], [-6.55, 11.02, 23.05], [-6.62, 9.58, 25.28], [-4.44, 14.55, 25.3], [-4.01, 13.99, 28.05], [-6.85, 11.26, 27.52], [-11.08, 15.54, 8.05], [-0.0, 1.64, 7.26], [0.0, 0.09, 9.61], [2.21, 4.72, 9.78], [2.22, 3.19, 11.93], [0.0, 1.73, 11.93], [0.0, 0.0, 14.15], [2.22, 4.65, 14.15], [2.22, 3.19, 16.36], [0.0, 1.73, 16.36], [0.0, 0.0, 18.58], [2.22, 4.65, 18.58], [2.22, 3.19, 20.79], [0.0, 1.73, 20.79], [4.36, 6.37, 22.99], [2.15, 4.72, 22.88], [-10.97, 15.97, 24.98], [-0.01, 1.87, 25.03], [4.0, 6.83, 27.32], [2.47, 4.46, 27.21], [-2.22, 2.78, 8.05], [-0.0, 8.03, 7.26], [0.0, 6.47, 9.61], [-2.22, 4.72, 9.78], [-2.22, 3.19, 11.93], [0.0, 8.11, 11.93], [0.0, 6.38, 14.15], [-2.22, 4.65, 14.15], [-2.22, 3.19, 16.36], [0.0, 8.11, 16.36], [0.0, 6.38, 18.58], [-2.22, 4.65, 18.58], [-2.22, 3.19, 20.79], [0.0, 8.11, 20.79], [-0.1, 6.43, 23.05], [-2.32, 4.71, 22.94], [-2.38, 3.12, 25.04], [-0.06, 7.94, 25.38], [0.13, 5.95, 27.61], [-2.27, 4.43, 27.34], [-4.93, 11.41, 40.53], [-7.42, 10.13, 40.79], [-2.44, 12.71, 40.46], [-6.05, 8.49, 38.9], [-3.45, 10.01, 38.79], [-4.16, 13.47, 38.84], [-4.93, 11.44, 36.98], [-7.56, 9.82, 37.01], [-2.4, 12.83, 36.97], [-6.06, 8.46, 35.19], [-3.44, 10.04, 35.19], [-4.16, 13.46, 35.19], [-4.94, 11.42, 33.35], [-7.54, 9.88, 33.34], [-2.4, 12.82, 33.39], [-6.02, 8.51, 31.56], [-3.46, 9.94, 31.52], [-4.18, 13.47, 31.57], [-4.83, 11.4, 29.7], [-7.5, 9.83, 29.59], [-2.41, 12.82, 29.98], [-8.48, 12.68, 40.53], [-10.97, 11.4, 40.79], [-5.98, 13.99, 40.46], [-9.59, 9.77, 38.9], [-6.99, 11.28, 38.79], [-7.7, 14.74, 38.84], [-8.47, 12.72, 36.98], [-11.11, 11.1, 37.01], [-5.94, 14.1, 36.97], [-9.61, 9.74, 35.19], [-6.99, 11.31, 35.19], [-7.7, 14.74, 35.19], [-8.47, 12.69, 33.35], [-11.09, 11.13, 33.35], [-5.93, 14.07, 33.39], [-9.58, 9.73, 31.51], [-6.97, 11.29, 31.48], [-7.72, 14.72, 31.56], [-8.52, 12.69, 29.75], [-11.15, 11.03, 29.69], [-6.0, 13.99, 29.87], [-12.02, 13.96, 40.53], [3.21, 6.3, 40.79], [-9.52, 15.27, 40.46], [-8.71, 17.42, 38.9], [-10.54, 12.56, 38.79], [2.05, 3.26, 38.84], [-12.02, 13.99, 36.98], [3.07, 5.99, 37.01], [-9.49, 15.38, 36.97], [-8.72, 17.39, 35.19], [-10.53, 12.59, 35.19], [2.04, 3.26, 35.19], [-12.01, 13.98, 33.37], [3.07, 6.07, 33.35], [-9.48, 15.35, 33.39], [-8.73, 17.43, 31.55], [-10.54, 12.54, 31.52], [2.02, 3.29, 31.53], [-12.03, 13.96, 29.85], [3.16, 6.22, 29.74], [-9.51, 15.28, 29.95], [-2.28, 2.47, 40.53], [-0.33, 7.58, 40.79], [0.22, 3.78, 40.46], [1.04, 5.94, 38.9], [-0.79, 1.07, 38.79], [-1.5, 4.54, 38.84], [-2.27, 2.51, 36.98], [-0.48, 7.27, 37.01], [0.26, 3.89, 36.97], [1.03, 5.91, 35.19], [-0.78, 1.11, 35.19], [-1.5, 4.53, 35.19], [-2.28, 2.52, 33.38], [-0.45, 7.31, 33.36], [0.26, 3.89, 33.38], [1.01, 5.95, 31.46], [-0.77, 1.22, 31.58], [-1.5, 4.56, 31.5], [-2.29, 2.53, 29.76], [-0.46, 7.63, 29.58], [0.24, 3.78, 29.89], [-1.39, 10.13, 40.53], [-3.88, 8.85, 40.79], [-3.32, 5.06, 40.46], [-2.5, 7.21, 38.9], [0.09, 8.73, 38.79], [-5.04, 5.81, 38.84], [-1.38, 10.17, 36.98], [-4.02, 8.55, 37.01], [-3.28, 5.17, 36.97], [-2.52, 7.19, 35.19], [0.1, 8.76, 35.19], [-5.04, 5.81, 35.19], [-1.4, 10.16, 33.37], [-4.0, 8.58, 33.38], [-3.28, 5.16, 33.37], [-2.5, 7.23, 31.53], [0.11, 8.73, 31.55], [-5.06, 5.86, 31.63], [-1.42, 10.23, 29.79], [-3.95, 8.7, 29.58], [-3.39, 5.13, 29.96]], "largest_force_eV_per_A": 0.058}, "notes_on_the_results": {"warnings": ["The joined cell has rearranged, moving an atom of Cd in CdZnTe₂ by 2.8 Å, and another search could end elsewhere.", "The crystals have begun to react or mix, and the values include that. These atoms have lost at least half of their shortest bonds to their own crystal, and are bonded to the other: 1 Cd of CdZnTe₂ (from Te to Si), 1 Te of CdZnTe₂ (from Zn to Si) and 1 Te of CdZnTe₂ (from Cd to Si)."]}, "run_times": ["structure search with the learned potential PET-MAD and D3 (205 atoms): 354 s on 16 vCPUs (AMD EPYC).", "r²SCAN+rVV10 potentials and edges of a bulk crystal in our DFT code (4 atoms): 5 s on 16 vCPUs (AMD EPYC).", "HSE06 band edges of a bulk crystal in our DFT code (4 atoms): 8 s on 16 vCPUs (AMD EPYC).", "r²SCAN+rVV10 relaxation of a slab in our DFT code, 5 runs (100 to 205 atoms): 77 to 1,284 s each on 16 vCPUs (AMD EPYC, Intel Xeon).", "r²SCAN+rVV10 single point of a slab in our DFT code, 2 runs (205 atoms): 217 to 439 s each on 60 vCPUs (AMD EPYC, Intel Xeon).", "r²SCAN+rVV10 single point of a slab in our DFT code, 3 runs (100 to 105 atoms): 32 to 220 s each on 16 vCPUs (AMD EPYC)."]}